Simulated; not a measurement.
{"material": "P2₁/c Ba₃P₁₄(011) on Pmn2₁ Cu₂MgSiSe₄(010)", "family": "junctions of semiconductors and insulators", "design": {"substrate": "Cu2MgSiSe4", "film": "Ba3P14", "fit": 1}, "method": "One abrupt interface between two stoichiometric slabs in vacuum, at 0 K, with the film strained to the substrate. Indices are on the axes of each space group's standard setting. Each crystal was relaxed beforehand in r²SCAN+rVV10 in VASP. The learned potential PET-MAD ranked its faces and endings, and with D3 chose the arrangement, and but for magnetic metals and some other magnets set the film's thinning and inner displacements and each slab's far face, which DFT holds as they are. r²SCAN+rVV10 in our DFT code (PAW, 480 eV, dipole correction) relaxed up to 6 Å on each side of the interface, and the same atoms of each slab alone, for up to three pairs of endings. The values are those of the pair with the highest work of separation less the cost of its two cuts, which is the potential's less what the bare slabs gain in DFT. Band edges are those of the unstrained bulk crystals in HSE06, plus any spin–orbit shift from r²SCAN in VASP, lined up by the atoms' potentials in each slab's middle, and followed to the interface along any field there.", "check_against_measurements": {"summary": "The valence offsets were compared with published measurements on 103 pairs, whatever face was measured, and the conduction offsets on 40, many of them derived from measured gaps. They were 0.91 and 0.93 eV off (root mean square). Half of the valence offsets were within 0.38 eV, but 19 missed by over 1 eV, and the worst by 3.9 eV. Sorted afterwards, those with a face that is said to be made neutral by a partly filled plane, or with a warning of a field, did no better than predicting no change, and those with a gap of over 6 eV were about 1.2 eV off. The work and the dipole are unchecked. About a fifth of the library was added after this comparison: most of its magnets, ordered alloys and semimetals, every crystal of over 24 atoms, and those with Pr, Nd or a noble gas.", "properties": {"valence offset": {"bar": "missed, with a mean error in a change of 0.92 eV, against a bar of 0.35 and 1.76 for predicting no change", "least_change_taken_as_resolved": "0.95 eV"}, "conduction offset": {"bar": "missed, with a mean error in a change of 0.70 eV, against a bar of 0.35 and 1.42 for predicting no change", "least_change_taken_as_resolved": "0.95 eV"}}}, "warnings": ["Only those faces of Ba₃P₁₄ that have small cells were tried, so it may have one of lower energy.", "Nothing tests how far the two crystals would react in time, or whether this interface could be grown. Other faces, endings or oxygen contents can give very different values."], "caution": "Some of these results are doubtful; see the notes after them.", "substrate": {"formula": "Cu2MgSiSe4", "space_group": "Pmn2_1", "lattice_lengths_A": [7.916, 6.763, 6.495], "face": "(010)", "cells_in_the_ending": 1, "outer_planes_before_relaxing": "Cu₂Se₂, MgSiSe at 1.1 Å, Se at 1.3 Å", "on_the_relaxed_bare_face": "each element's outermost atom lies at a depth of 0.0 Å for Se, 0.8 Å for Cu, 1.1 Å for Si and 1.3 Å for Mg", "hse06_gap_eV": 2.12, "r2scan_rvv10_gap_without_spin_orbit_coupling_eV": 1.35, "spin_orbit_coupling_included": true, "bare_ionisation_energy_eV": 5.67, "bare_electron_affinity_eV": 3.55}, "film": {"formula": "Ba3P14", "space_group": "P2_1/c", "lattice_lengths_A": [6.536, 12.994, 11.892], "face": "(011)", "cells_in_the_ending": 1, "outer_planes_before_relaxing": "P, BaP at 1.2 Å, P at 1.5 Å, P at 2.0 Å (the cut goes through a plane of P₂, and leaves it partly filled, with P)", "on_the_relaxed_bare_face": "each element's outermost atom lies at a depth of 0.0 Å for P and 1.5 Å for Ba", "note": "The lattice lengths are the unstrained crystal's, and the bare levels the strained film's.", "hse06_gap_eV": 2.43, "r2scan_rvv10_gap_without_spin_orbit_coupling_eV": 1.98, "spin_orbit_coupling_included": true, "bare_ionisation_energy_eV": 5.38, "bare_electron_affinity_eV": 2.95}, "fit": "1 cell of Ba₃P₁₄(011) on 2 of Cu₂MgSiSe₄(010), with [100] along [001], in 102.8 Å² and 230 atoms; the film is strained by −0.6% and −3.4% in the plane and +1.5% along its normal", "values": {"valence_offset_eV": -0.01, "conduction_offset_eV": 0.31, "work_of_separation_J_per_m2": 0.36, "shortest_distance_across_A": 2.2, "interface_dipole_eV": -0.29, "alignment": "between types I and II, as the two valence edges are nearly level"}, "standard_errors": {}, "definitions": {"valence_offset_eV": "The film's valence edge less the substrate's.", "conduction_offset_eV": "The film's conduction edge less the substrate's.", "work_of_separation_J_per_m2": "The energy to part the interface into two relaxed slabs, with the film still strained.", "shortest_distance_across_A": "The shortest distance between an atom of the substrate and one of the film.", "interface_dipole_eV": "How far joining raises the film's levels against the substrate's, from where a common vacuum level puts them."}, "search": ["the learned potential PET-MAD, with D3's dispersion, relaxed 32 placings, and has a work of separation of 0.34 J/m² for this one", "Cu₂MgSiSe₄ ends, before relaxing and in one cell of its face, in Cu₂Se₂, MgSiSe at 1.1 Å, Se at 1.3 Å", "Ba₃P₁₄ ends, before relaxing and in one cell of its face, in P, BaP at 1.2 Å, P at 1.5 Å, P at 2.0 Å (the cut goes through a plane of P₂, and leaves it partly filled, with P)"], "other_endings": [], "bonding": "shortest distance across 2.20 Å (P–Cu, the film's atom first); contacts within 1.17 times their covalent radii and 0.7 Å of both atoms' shortest: P–Cu 1.0 per nm² at 2.20 Å, Ba–Se 1.9 per nm² at 3.47–3.63 Å", "structure": {"cell_A": [[6.495, 0.0, 0.0], [0.0, 15.832, 0.0], [0.0, 0.0, 67.2]], "symbols": "Se Se Cu Cu Se Si Mg Se Se Mg Si Se Cu Cu Se Se Se Se Cu Cu Se Si Mg Se Se Mg Si Se Cu Cu Se Se Se Se Cu Cu Se Si Mg Se Se Mg Si Se Cu Cu Se Se Se Se Cu Cu Se Si Mg Se Se Mg Si Se Cu Cu Se Se Se Se Cu Cu Se Si Mg Se Se Mg Si Se Cu Cu Se Se Se Se Cu Cu Se Si Mg Se Se Mg Si Se Cu Cu Se Se Se Se Cu Cu Se Si Mg Se Se Mg Si Se Cu Cu Se Se Se Se Cu Cu Se Si Mg Se Se Mg Si Se Cu Cu Se Se P P Ba P P P P P P P Ba P P P P P Ba Ba P P P P P Ba P P P P P P P P Ba P P Ba P P P P P P P Ba P P P P P P Ba Ba P P P P P Ba P P P P P P P P Ba P P Ba P P P P P P P P Ba P P P P P Ba Ba P P P P P Ba P P P P P P P Ba P P", "substrate_atoms": 128, "positions_from_the_learned_potential_A": [[0.75, 1.83, 7.25], [0.75, 6.09, 7.25], [2.92, 1.98, 8.07], [2.92, 5.93, 8.07], [4.2, 15.83, 8.22], [0.03, 0.0, 8.41], [0.15, 3.96, 8.59], [4.02, 3.96, 8.69], [0.71, 0.0, 10.62], [3.3, 15.83, 10.64], [3.3, 3.96, 10.87], [1.01, 3.96, 11.0], [6.49, 1.95, 11.81], [6.49, 5.96, 11.81], [4.1, 2.12, 11.95], [4.1, 5.8, 11.95], [0.86, 1.84, 14.08], [0.86, 6.08, 14.08], [3.24, 2.0, 14.22], [3.24, 5.91, 14.22], [4.26, 0.0, 15.07], [0.06, 0.0, 15.2], [0.08, 3.96, 15.35], [3.99, 3.96, 15.41], [0.74, 0.0, 17.39], [3.33, 0.0, 17.44], [3.3, 3.96, 17.59], [1.01, 3.96, 17.72], [6.49, 1.95, 18.58], [6.49, 5.96, 18.58], [4.1, 2.12, 18.71], [4.1, 5.8, 18.71], [0.86, 1.84, 20.85], [0.86, 6.08, 20.85], [3.24, 2.0, 20.98], [3.24, 5.91, 20.98], [4.26, 0.0, 21.83], [0.06, 0.0, 21.96], [0.08, 3.96, 22.12], [3.99, 3.96, 22.17], [0.74, 0.0, 24.15], [3.33, 0.0, 24.2], [3.3, 3.96, 24.36], [1.01, 3.96, 24.49], [6.49, 1.95, 25.34], [6.49, 5.96, 25.34], [4.1, 2.12, 25.48], [4.1, 5.8, 25.48], [0.86, 1.9, 27.61], [0.86, 6.02, 27.62], [3.25, 2.02, 27.78], [3.26, 5.86, 27.77], [4.27, 0.02, 28.63], [0.07, 0.04, 28.68], [0.08, 3.96, 29.01], [3.98, 3.95, 29.03], [0.81, 0.05, 30.84], [3.42, 0.11, 31.06], [3.3, 4.0, 31.24], [0.98, 3.97, 31.45], [6.19, 1.96, 31.6], [6.2, 5.94, 31.55], [4.05, 2.21, 32.46], [4.03, 5.84, 32.39], [0.75, 9.74, 7.25], [0.75, 14.0, 7.25], [2.92, 9.89, 8.07], [2.92, 13.85, 8.07], [4.2, 7.91, 8.22], [0.03, 7.92, 8.41], [0.15, 11.87, 8.59], [4.02, 11.87, 8.69], [0.71, 7.92, 10.62], [3.3, 7.92, 10.64], [3.3, 11.87, 10.87], [1.01, 11.87, 11.0], [6.49, 9.87, 11.81], [6.49, 13.88, 11.81], [4.1, 10.04, 11.95], [4.1, 13.71, 11.95], [0.86, 9.75, 14.08], [0.86, 13.99, 14.08], [3.24, 9.92, 14.22], [3.24, 13.83, 14.22], [4.26, 7.92, 15.07], [0.06, 7.92, 15.2], [0.08, 11.87, 15.35], [3.99, 11.87, 15.41], [0.74, 7.92, 17.39], [3.33, 7.92, 17.44], [3.3, 11.87, 17.59], [1.01, 11.87, 17.72], [6.49, 9.87, 18.58], [6.49, 13.88, 18.58], [4.1, 10.04, 18.71], [4.1, 13.71, 18.71], [0.86, 9.75, 20.85], [0.86, 13.99, 20.85], [3.24, 9.92, 20.98], [3.24, 13.83, 20.98], [4.26, 7.92, 21.83], [0.06, 7.92, 21.96], [0.08, 11.87, 22.12], [3.99, 11.87, 22.17], [0.74, 7.92, 24.15], [3.33, 7.92, 24.2], [3.3, 11.87, 24.36], [1.01, 11.87, 24.49], [6.49, 9.87, 25.34], [6.49, 13.88, 25.34], [4.1, 10.04, 25.48], [4.1, 13.71, 25.48], [0.88, 9.71, 27.58], [0.89, 14.04, 27.58], [3.26, 9.89, 27.74], [3.27, 13.86, 27.76], [4.28, 7.89, 28.58], [0.07, 7.89, 28.69], [0.1, 11.88, 28.77], [4.02, 11.86, 28.84], [0.79, 7.92, 30.87], [3.41, 7.89, 30.97], [3.33, 11.87, 31.02], [1.02, 11.91, 31.13], [6.27, 9.95, 31.47], [6.48, 13.97, 32.02], [4.07, 10.08, 32.27], [4.11, 13.67, 32.18], [2.75, 3.92, 59.95], [1.29, 2.56, 59.21], [0.45, 5.79, 58.51], [4.07, 3.95, 58.21], [4.42, 1.83, 57.86], [2.39, 1.2, 57.82], [5.65, 9.11, 57.33], [1.2, 8.59, 56.88], [2.68, 4.5, 56.59], [1.25, 2.92, 56.92], [6.36, 15.47, 56.42], [4.41, 7.41, 56.48], [3.86, 13.26, 55.99], [5.86, 6.15, 55.5], [4.65, 9.36, 55.34], [0.87, 7.6, 54.94], [1.86, 10.98, 54.83], [5.04, 3.17, 54.84], [2.67, 14.61, 54.74], [5.33, 12.72, 54.51], [4.2, 0.17, 54.09], [6.08, 8.98, 53.79], [5.61, 14.61, 53.24], [3.69, 6.83, 53.07], [2.13, 3.13, 53.05], [0.72, 1.51, 53.01], [2.32, 13.53, 52.86], [4.34, 12.92, 52.46], [1.09, 4.95, 52.29], [2.57, 9.64, 51.91], [5.58, 4.36, 51.82], [5.98, 2.25, 51.35], [3.16, 0.38, 51.07], [1.19, 8.36, 50.86], [2.39, 3.78, 50.86], [0.42, 11.76, 50.65], [4.09, 9.87, 50.36], [4.48, 7.76, 49.91], [1.01, 2.49, 49.81], [2.47, 7.19, 49.44], [5.74, 15.04, 49.26], [1.26, 14.43, 48.86], [2.86, 10.62, 48.71], [6.38, 5.29, 48.65], [1.44, 9.0, 48.67], [4.46, 13.36, 48.47], [3.96, 3.18, 47.92], [5.86, 12.01, 47.55], [4.72, 15.28, 47.28], [0.9, 13.43, 46.93], [1.81, 1.09, 46.84], [5.06, 9.0, 46.85], [2.73, 4.58, 46.75], [5.4, 2.73, 46.4], [4.25, 6.0, 46.14], [6.16, 14.82, 45.76], [5.66, 4.65, 45.21], [3.74, 12.71, 45.04], [2.18, 9.01, 45.02], [0.77, 7.39, 44.98], [2.37, 3.58, 44.83], [4.39, 2.97, 44.42], [1.14, 10.83, 44.25], [2.62, 15.52, 43.88], [5.63, 10.23, 43.78], [6.03, 8.13, 43.32], [3.21, 6.26, 43.03], [1.24, 14.24, 42.83], [2.43, 9.65, 42.83], [0.47, 1.8, 42.62], [4.14, 15.75, 42.33], [4.53, 13.64, 41.87], [1.06, 8.36, 41.78], [2.52, 13.06, 41.4], [5.79, 5.08, 41.23], [1.31, 4.47, 40.82], [2.9, 0.66, 40.67], [1.49, 14.88, 40.64], [6.43, 11.16, 40.61], [4.5, 3.4, 40.46], [4.05, 9.01, 39.92], [5.91, 2.0, 39.6], [4.79, 5.28, 39.18], [0.95, 3.39, 38.94], [1.78, 7.02, 38.86], [5.03, 14.84, 38.87], [2.77, 10.38, 38.76], [5.49, 8.63, 38.37], [4.27, 11.84, 38.19], [6.26, 4.75, 37.7], [5.72, 10.58, 37.22], [3.76, 2.57, 37.19], [2.33, 15.17, 36.86], [0.98, 13.53, 37.24], [2.45, 9.38, 36.82], [4.5, 8.86, 36.38], [1.13, 1.02, 35.93], [5.62, 0.32, 35.85], [6.02, 14.01, 35.67], [3.27, 12.08, 35.13], [2.31, 15.48, 34.62], [0.92, 13.95, 34.02]], "relaxed_positions_A": [[0.75, 1.83, 7.25], [0.75, 6.09, 7.25], [2.92, 1.98, 8.07], [2.92, 5.93, 8.07], [4.2, 15.83, 8.22], [0.03, 0.0, 8.41], [0.15, 3.96, 8.59], [4.02, 3.96, 8.69], [0.71, 0.0, 10.62], [3.3, 15.83, 10.64], [3.3, 3.96, 10.87], [1.01, 3.96, 11.0], [6.49, 1.95, 11.81], [6.49, 5.96, 11.81], [4.1, 2.12, 11.95], [4.1, 5.8, 11.95], [0.86, 1.84, 14.08], [0.86, 6.08, 14.08], [3.24, 2.0, 14.22], [3.24, 5.91, 14.22], [4.26, 0.0, 15.07], [0.06, 0.0, 15.2], [0.08, 3.96, 15.35], [3.99, 3.96, 15.41], [0.74, 0.0, 17.39], [3.33, 0.0, 17.44], [3.3, 3.96, 17.59], [1.01, 3.96, 17.72], [6.49, 1.95, 18.58], [6.49, 5.96, 18.58], [4.1, 2.12, 18.71], [4.1, 5.8, 18.71], [0.86, 1.84, 20.85], [0.86, 6.08, 20.85], [3.24, 2.0, 20.98], [3.24, 5.91, 20.98], [4.26, 0.0, 21.83], [0.06, 0.0, 21.96], [0.08, 3.96, 22.12], [3.99, 3.96, 22.17], [0.74, 0.0, 24.15], [3.33, 0.0, 24.2], [3.3, 3.96, 24.36], [1.01, 3.96, 24.49], [6.49, 1.95, 25.34], [6.49, 5.96, 25.34], [4.1, 2.12, 25.48], [4.1, 5.8, 25.48], [0.85, 1.91, 27.6], [0.86, 6.03, 27.62], [3.25, 2.01, 27.76], [3.25, 5.87, 27.76], [4.26, 0.02, 28.65], [0.06, 0.05, 28.68], [0.07, 3.95, 29.01], [3.97, 3.95, 29.01], [0.79, 0.02, 30.84], [3.41, 0.07, 31.09], [3.32, 3.99, 31.23], [0.99, 3.96, 31.44], [6.23, 1.96, 31.62], [6.22, 5.93, 31.58], [4.05, 2.19, 32.43], [4.04, 5.83, 32.38], [0.75, 9.74, 7.25], [0.75, 14.0, 7.25], [2.92, 9.89, 8.07], [2.92, 13.85, 8.07], [4.2, 7.91, 8.22], [0.03, 7.92, 8.41], [0.15, 11.87, 8.59], [4.02, 11.87, 8.69], [0.71, 7.92, 10.62], [3.3, 7.92, 10.64], [3.3, 11.87, 10.87], [1.01, 11.87, 11.0], [6.49, 9.87, 11.81], [6.49, 13.88, 11.81], [4.1, 10.04, 11.95], [4.1, 13.71, 11.95], [0.86, 9.75, 14.08], [0.86, 13.99, 14.08], [3.24, 9.92, 14.22], [3.24, 13.83, 14.22], [4.26, 7.92, 15.07], [0.06, 7.92, 15.2], [0.08, 11.87, 15.35], [3.99, 11.87, 15.41], [0.74, 7.92, 17.39], [3.33, 7.92, 17.44], [3.3, 11.87, 17.59], [1.01, 11.87, 17.72], [6.49, 9.87, 18.58], [6.49, 13.88, 18.58], [4.1, 10.04, 18.71], [4.1, 13.71, 18.71], [0.86, 9.75, 20.85], [0.86, 13.99, 20.85], [3.24, 9.92, 20.98], [3.24, 13.83, 20.98], [4.26, 7.92, 21.83], [0.06, 7.92, 21.96], [0.08, 11.87, 22.12], [3.99, 11.87, 22.17], [0.74, 7.92, 24.15], [3.33, 7.92, 24.2], [3.3, 11.87, 24.36], [1.01, 11.87, 24.49], [6.49, 9.87, 25.34], [6.49, 13.88, 25.34], [4.1, 10.04, 25.48], [4.1, 13.71, 25.48], [0.87, 9.72, 27.58], [0.88, 14.05, 27.57], [3.25, 9.88, 27.73], [3.26, 13.87, 27.75], [4.26, 7.89, 28.59], [0.06, 7.89, 28.69], [0.09, 11.9, 28.77], [4.0, 11.86, 28.84], [0.78, 7.92, 30.89], [3.4, 7.89, 31.0], [3.34, 11.86, 31.03], [1.03, 11.9, 31.14], [6.27, 9.96, 31.51], [6.48, 13.95, 32.02], [4.06, 10.06, 32.27], [4.12, 13.65, 32.19], [2.76, 3.93, 59.97], [1.3, 2.57, 59.23], [0.45, 5.8, 58.53], [4.07, 3.96, 58.23], [4.42, 1.83, 57.88], [2.4, 1.21, 57.84], [5.65, 9.12, 57.35], [1.2, 8.59, 56.9], [2.69, 4.5, 56.61], [1.26, 2.93, 56.93], [6.36, 15.47, 56.44], [4.42, 7.42, 56.5], [3.87, 13.26, 56.01], [5.86, 6.15, 55.52], [4.65, 9.36, 55.36], [0.88, 7.61, 54.96], [1.86, 10.98, 54.85], [5.05, 3.17, 54.86], [2.67, 14.61, 54.76], [5.33, 12.73, 54.53], [4.2, 0.18, 54.1], [6.09, 8.98, 53.81], [5.61, 14.61, 53.26], [3.7, 6.83, 53.09], [2.14, 3.13, 53.07], [0.72, 1.52, 53.03], [2.33, 13.54, 52.88], [4.34, 12.93, 52.48], [1.1, 4.95, 52.31], [2.58, 9.65, 51.93], [5.59, 4.36, 51.84], [5.99, 2.26, 51.37], [3.17, 0.38, 51.08], [1.19, 8.37, 50.88], [2.39, 3.78, 50.88], [0.42, 11.76, 50.67], [4.1, 9.88, 50.38], [4.49, 7.77, 49.92], [1.01, 2.49, 49.83], [2.48, 7.19, 49.45], [5.74, 15.04, 49.28], [1.26, 14.43, 48.88], [2.86, 10.62, 48.73], [6.38, 5.29, 48.66], [1.45, 9.01, 48.69], [4.46, 13.37, 48.49], [3.96, 3.18, 47.94], [5.87, 12.01, 47.57], [4.73, 15.28, 47.3], [0.9, 13.43, 46.95], [1.81, 1.1, 46.86], [5.06, 9.01, 46.87], [2.73, 4.58, 46.77], [5.4, 2.74, 46.42], [4.26, 6.01, 46.16], [6.17, 14.83, 45.78], [5.66, 4.66, 45.23], [3.75, 12.71, 45.06], [2.19, 9.01, 45.04], [0.77, 7.4, 45.0], [2.37, 3.58, 44.85], [4.39, 2.97, 44.44], [1.15, 10.83, 44.27], [2.63, 15.52, 43.9], [5.63, 10.24, 43.8], [6.04, 8.13, 43.34], [3.22, 6.26, 43.05], [1.24, 14.24, 42.85], [2.44, 9.66, 42.85], [0.47, 1.8, 42.64], [4.15, 15.76, 42.35], [4.54, 13.65, 41.89], [1.06, 8.37, 41.79], [2.53, 13.07, 41.42], [5.79, 5.08, 41.25], [1.31, 4.47, 40.84], [2.91, 0.67, 40.69], [1.49, 14.88, 40.66], [6.43, 11.17, 40.63], [4.51, 3.4, 40.47], [4.04, 9.01, 39.93], [5.9, 2.0, 39.62], [4.81, 5.29, 39.2], [0.96, 3.37, 38.97], [1.77, 7.02, 38.86], [5.05, 14.84, 38.88], [2.76, 10.38, 38.77], [5.47, 8.6, 38.37], [4.28, 11.83, 38.2], [6.27, 4.73, 37.71], [5.72, 10.56, 37.23], [3.76, 2.58, 37.23], [2.32, 15.2, 36.87], [0.99, 13.54, 37.24], [2.45, 9.38, 36.82], [4.49, 8.83, 36.38], [1.14, 1.02, 35.92], [5.61, 0.35, 35.83], [6.01, 14.04, 35.67], [3.26, 12.1, 35.17], [2.3, 15.5, 34.58], [0.91, 13.95, 34.02]], "largest_force_eV_per_A": 0.048}, "notes_on_the_results": {"warnings": ["Ba₃P₁₄'s bare levels, and so the dipole, are those of its partly filled plane, and may be far from a real surface's. So may the line-up, where the crystals hardly bond."]}, "run_times": ["structure search with the learned potential PET-MAD and D3 (230 atoms): 414 s on 16 vCPUs (AMD EPYC).", "r²SCAN+rVV10 potentials and edges of a bulk crystal in our DFT code, 2 runs (16 to 34 atoms): 13 to 14 s each on 16 vCPUs (AMD EPYC).", "HSE06 band edges of a bulk crystal in our DFT code (16 atoms): 12 s on 16 vCPUs (Intel Xeon).", "HSE06 band edges of a bulk crystal in our DFT code (34 atoms): 10 s on 60 vCPUs (AMD EPYC).", "r²SCAN+rVV10 relaxation of a slab in our DFT code, 3 runs (102 to 230 atoms): 375 to 2,692 s each on 16 vCPUs (Intel Xeon).", "r²SCAN+rVV10 single point of a slab in our DFT code, 3 runs (102 to 230 atoms): 128 to 1,394 s each on 16 vCPUs (Intel Xeon)."]}